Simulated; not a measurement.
{"formula": "Y2Pt4CuSb3", "space_group": "P-4m2", "property": "orbital make-up of the electronic states", "method": {"name": "r²SCAN, with Löwdin's projections of the states", "program": "our DFT code", "known_error": "In our tests on 61 crystals, our DFT code and VASP agreed within 0.05 eV on a centre and 1 point on a share nine times in ten, but another choice of orbitals often changes a share by 10 to 60% of itself, and typically moves a centre by 0.1 eV, or by 0.3 for an early metal's d and 0.7 for a metal's p."}, "notes": ["Our DFT code projects the states on free atoms' orbitals, made orthogonal by Löwdin's method, and our own script averages over energy, so counts and shares are approximate.", "A shell's centre is the mean energy of the middle 80% of its filled states, over all its element's atoms, and its marks are the means around their 10% and 90% points. Its count includes its share of the bonds, so a formally empty shell has one too.", "Energies are from the Fermi level, and states are counted down to −12 eV, or −17 for Y 4d, Sb 5s and Sb 5p. A shell may have gaps between its marks, so its centre is a mean and needn't be a level. Weight in a distant band can pull a mark far out, and the centre too.", "Densities of states are of both spins, and are converged to about 5%, except beside narrow peaks and in dips. Those at the Fermi level are averaged over about 0.1 eV, so beside a steep edge they take in its tail.", "The rest of the states lies in shells that aren't named, such as most elements' outer s, or in no orbital, as between the atoms. Most metals' empty p shells aren't projected on, so their neighbours' counts and shares take in part of that weight.", "The d shell of Y is wide enough to take in part of the neighbours' states, so its weight in the filled states and at the Fermi level can be too high.", "These states are calculated without spin–orbit coupling, which would split Pt 5d and Sb 5p."], "values": {"filled_shells": {"Y 4d": {"electrons_per_atom": 2.1, "centre_eV": -2.6, "lower_mark_eV": -7.6, "upper_mark_eV": -0.3}, "Pt 5d": {"electrons_per_atom": 9.1, "centre_eV": -3.83, "lower_mark_eV": -5.8, "upper_mark_eV": -1.7}, "Cu 3d": {"electrons_per_atom": 9.8, "centre_eV": -2.54, "lower_mark_eV": -4.1, "upper_mark_eV": -1.5}, "Sb 5s": {"electrons_per_atom": 1.5, "centre_eV": -10.8, "lower_mark_eV": -11.8, "upper_mark_eV": -4.8}, "Sb 5p": {"electrons_per_atom": 3.5, "centre_eV": -4.52, "lower_mark_eV": -6.8, "upper_mark_eV": -0.9}}, "states_at_the_fermi_level_per_eV_per_atom": 0.45, "mean_states_per_eV_per_atom_in_ranges_from_the_fermi_level": {"−1.5 to 0 eV": 0.56, "−0.3 to 0 eV": 0.51, "0 to 0.3 eV": 0.41, "0 to 1.5 eV": 0.34}, "shares_at_the_fermi_level_percent": {"Y 4d": 33, "Pt 5d": 25, "Sb 5p": 20, "Cu 3d": 4, "Sb 5s": 3, "the rest": 16}, "states_at_the_fermi_level_per_eV_per_atom_of_its_element": {"Y 4d": 0.73, "Pt 5d": 0.28, "Cu 3d": 0.16, "Sb 5s": 0.038, "Sb 5p": 0.3}}, "structure": {"cell": {"a": 4.414, "c": 10.628}, "sites": [["Y", "2g", 0, 0.5, 0.2496], ["Pt", "1a", 0, 0, 0], ["Pt", "1b", 0.5, 0.5, 0], ["Pt", "2g", 0, 0.5, 0.6262], ["Cu", "1c", 0.5, 0.5, 0.5], ["Sb", "1d", 0, 0, 0.5], ["Sb", "2g", 0, 0.5, 0.8633]], "relaxed_in": "r²SCAN", "starting_structure": "a guess, made by putting other elements into a known structure and scaling its cell"}, "ground_state": {"method": "r²SCAN", "program": "our DFT code", "energy_above_hull_meV_per_atom": 182, "magnetic_order": "none"}, "notes_on_the_results": {"notes": ["Within 1.5 eV of the Fermi level the density of states, per eV and atom and averaged over about 0.1 eV, is highest (0.72) at −1.45 eV. Within 1.5 eV of the Fermi level it is lowest (0.25) at +1.40 eV."]}, "run_times": {"this_property": ["Our DFT code, r²SCAN single point with density of states (10 atoms, 256 k-points, 1,575-point k-mesh for the density of states): 35 s on 16 vCPUs (AMD EPYC)."]}}